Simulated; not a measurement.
{"material": "Fm-3m Mg₂Sn(111) on P6₃/mmc YSF(0001)", "family": "junctions of semiconductors and insulators", "design": {"substrate": "YSF", "film": "Mg2Sn", "fit": 1}, "method": "One abrupt interface between two stoichiometric slabs in vacuum, at 0 K, with the film strained to the substrate. Indices are on the axes of each space group's standard setting. Each crystal was relaxed beforehand in r²SCAN+rVV10 in VASP. The learned potential PET-MAD ranked its faces and endings, and with D3 chose the arrangement, and but for magnetic metals and some other magnets set the film's thinning and inner displacements and each slab's far face, which DFT holds as they are. r²SCAN+rVV10 in our DFT code (PAW, 480 eV, dipole correction) relaxed up to 6 Å on each side of the interface, and the same atoms of each slab alone, for up to three pairs of endings. The values are those of the pair with the highest work of separation less the cost of its two cuts, which is the potential's less what the bare slabs gain in DFT. Band edges are those of the unstrained bulk crystals in HSE06, plus any spin–orbit shift from r²SCAN in VASP, lined up by the atoms' potentials in each slab's middle, and followed to the interface along any field there.", "check_against_measurements": {"summary": "The valence offsets were compared with published measurements on 103 pairs, whatever face was measured, and the conduction offsets on 40, many of them derived from measured gaps. They were 0.91 and 0.93 eV off (root mean square). Half of the valence offsets were within 0.38 eV, but 19 missed by over 1 eV, and the worst by 3.9 eV. Sorted afterwards, those with a face that is said to be made neutral by a partly filled plane, or with a warning of a field, did no better than predicting no change, and those with a gap of over 6 eV were about 1.2 eV off. The work and the dipole are unchecked. About a fifth of the library was added after this comparison: most of its magnets, ordered alloys and semimetals, every crystal of over 24 atoms, and those with Pr, Nd or a noble gas.", "properties": {"valence offset": {"bar": "missed, with a mean error in a change of 0.92 eV, against a bar of 0.35 and 1.76 for predicting no change", "least_change_taken_as_resolved": "0.95 eV"}, "conduction offset": {"bar": "missed, with a mean error in a change of 0.70 eV, against a bar of 0.35 and 1.42 for predicting no change", "least_change_taken_as_resolved": "0.95 eV"}}}, "known_limit": "Our DFT code often warns that a k-mesh, which is shifted off Γ, lacks the crystal's symmetry. For 107 bulk crystals with that warning, the HSE06 gaps were within 0.1 eV of VASP's. Its effect on the slabs is untested.", "warnings": ["Nothing tests how far the two crystals would react in time, or whether this interface could be grown. Other faces, endings or oxygen contents can give very different values."], "caution": "Some of these results are doubtful; see the notes after them.", "substrate": {"formula": "YSF", "space_group": "P6_3/mmc", "lattice_lengths_A": [4.027, 4.027, 16.708], "face": "(0001)", "cells_in_the_ending": 2, "outer_planes_before_relaxing": "YF₂, S₂ at 2.7 Å", "on_the_relaxed_bare_face": "each element's outermost atom lies at a depth of 0.0 Å for F, 1.0 Å for Y and 2.8 Å for S", "hse06_gap_eV": 3.53, "r2scan_rvv10_gap_without_spin_orbit_coupling_eV": 2.94, "spin_orbit_coupling_included": true, "bare_ionisation_energy_eV": 7.4, "bare_electron_affinity_eV": 3.87}, "film": {"formula": "Mg2Sn", "space_group": "Fm-3m", "lattice_lengths_A": [6.737, 6.737, 6.737], "face": "(111)", "cells_in_the_ending": 1, "outer_planes_before_relaxing": "Mg, Sn at 1.0 Å, Mg at 1.9 Å", "on_the_relaxed_bare_face": "each element's outermost atom lies at a depth of 0.0 Å for Mg and 0.7 Å for Sn", "note": "The lattice lengths are the unstrained crystal's, and the bare levels the strained film's.", "hse06_gap_eV": 0.04, "r2scan_rvv10_gap_without_spin_orbit_coupling_eV": 0.2, "spin_orbit_coupling_included": true, "bare_ionisation_energy_eV": 2.98, "bare_electron_affinity_eV": 2.94}, "fit": "3 cells of Mg₂Sn(111) on 4 of YSF(0001), with [11-2] along [2-1-10], in 56.2 Å² and 126 atoms; the film is strained by −2.4% and −2.4% in the plane and +1.2% along its normal", "values": {"valence_offset_eV": 3.41, "conduction_offset_eV": -0.08, "work_of_separation_J_per_m2": 0.89, "shortest_distance_across_A": 1.91, "interface_dipole_eV": -1.01, "alignment": "between types I and II, as the two conduction edges are nearly level"}, "standard_errors": {"valence_offset_eV": 0.2, "conduction_offset_eV": 0.2, "interface_dipole_eV": 0.2}, "definitions": {"valence_offset_eV": "The film's valence edge less the substrate's.", "conduction_offset_eV": "The film's conduction edge less the substrate's.", "work_of_separation_J_per_m2": "The energy to part the interface into two relaxed slabs, with the film still strained.", "shortest_distance_across_A": "The shortest distance between an atom of the substrate and one of the film.", "interface_dipole_eV": "How far joining raises the film's levels against the substrate's, from where a common vacuum level puts them.", "standard_errors": "Rough allowances for tied endings, a field in a slab, charge in r²SCAN's bands or a semimetal's gap on the k-mesh. They aren't statistical, and leave out the method's own error."}, "search": ["the learned potential PET-MAD, with D3's dispersion, relaxed 32 placings, and has a work of separation of 1.01 J/m² for this one", "YSF(0001) is made neutral by a partly filled outer plane, and ends, before relaxing and in 2 cells of its face, in YF₂, S₂ at 2.7 Å", "Mg₂Sn ends, before relaxing and in one cell of its face, in Mg, Sn at 1.0 Å, Mg at 1.9 Å"], "other_endings": [], "bonding": "shortest distance across 1.91 Å (Mg–F, the film's atom first); contacts within 1.17 times their covalent radii and 0.7 Å of both atoms' shortest: Mg–F 5.3 per nm² at 1.91–2.06 Å, Sn–Y 3.6 per nm² at 3.16–3.48 Å", "structure": {"cell_A": [[-4.027, 6.974, 0.0], [-4.027, -6.974, 0.0], [0.0, 0.0, 64.0]], "symbols": "F Y F S S Y Y S S Y F F Y F F S S Y Y S S Y F F Y F F S S Y Y S S Y F F F Y F S S Y Y S S Y F F Y F F S S Y Y S S Y F F Y F F S S Y Y S S Y F F Mg Sn Mg Mg Sn Mg Mg Sn Mg Mg Sn Mg Mg Sn Mg Mg Sn Mg Mg Sn Mg Mg Sn Mg Mg Sn Mg Mg Sn Mg Mg Sn Mg Mg Sn Mg Mg Sn Mg Mg Sn Mg Mg Sn Mg Mg Sn Mg Mg Sn Mg Mg Sn Mg", "substrate_atoms": 72, "positions_from_the_learned_potential_A": [[-2.26, -3.34, 7.79], [-6.28, 1.29, 8.1], [-4.24, 2.47, 7.72], [-4.0, -2.34, 10.67], [-6.05, 1.17, 10.61], [-2.07, -3.46, 12.12], [-3.97, -0.04, 12.04], [-2.01, -1.16, 13.53], [-4.03, 2.32, 13.53], [-2.01, -1.16, 16.26], [-2.01, -3.49, 16.26], [-4.03, -2.32, 16.26], [-4.03, 2.32, 16.26], [-4.03, -0.0, 16.26], [-6.04, 1.16, 16.26], [-2.01, -1.16, 18.99], [-4.03, 2.32, 18.99], [-2.01, -3.49, 20.44], [-4.03, -0.0, 20.44], [-4.03, -2.32, 21.88], [-6.04, 1.16, 21.88], [-4.03, -2.32, 24.61], [-2.01, -3.49, 24.61], [-2.01, -1.16, 24.61], [-6.04, 1.16, 24.61], [-4.03, -0.0, 24.61], [-4.03, 2.32, 24.61], [-4.03, -2.31, 27.35], [-6.09, 1.1, 27.43], [-2.02, -3.49, 28.72], [-4.01, -0.02, 28.8], [-2.11, -1.28, 30.43], [-4.05, 2.35, 30.18], [-3.97, 3.28, 32.67], [-3.41, 1.22, 33.08], [-2.3, -3.55, 33.0], [-0.24, 0.14, 7.79], [-4.26, 4.78, 8.1], [-6.25, -1.02, 7.72], [-1.99, 1.14, 10.67], [-4.04, 4.66, 10.61], [-0.05, 0.03, 12.12], [-5.98, -3.52, 12.04], [-4.03, -4.65, 13.53], [-6.04, -1.16, 13.53], [-4.03, -4.65, 16.26], [0.0, 0.0, 16.26], [-2.01, 1.16, 16.26], [-6.04, -1.16, 16.26], [-6.04, -3.49, 16.26], [-4.03, 4.65, 16.26], [-4.03, -4.65, 18.99], [-6.04, -1.16, 18.99], [0.0, 0.0, 20.44], [-6.04, -3.49, 20.44], [-2.01, 1.16, 21.88], [-4.03, 4.65, 21.88], [-2.01, 1.16, 24.61], [0.0, 0.0, 24.61], [-4.03, -4.65, 24.61], [-4.03, 4.65, 24.61], [-6.04, -3.49, 24.61], [-6.04, -1.16, 24.61], [-1.95, 1.1, 27.44], [-4.02, 4.73, 27.41], [-4.02, 6.95, 28.99], [-6.03, -3.49, 28.72], [-4.02, -4.56, 30.31], [-5.92, -1.24, 30.37], [-4.08, -2.47, 31.97], [-5.82, -3.48, 32.76], [-3.7, 5.36, 33.1], [-4.19, -1.44, 56.28], [-2.85, -3.76, 55.55], [-1.5, -1.44, 54.45], [-2.84, -3.76, 52.58], [-1.5, -1.44, 51.55], [-4.19, -1.44, 50.55], [-1.5, -1.43, 48.62], [-4.19, -1.44, 47.62], [-2.85, -3.76, 46.61], [-4.19, -1.43, 44.68], [-2.84, -3.76, 43.68], [-1.5, -1.44, 42.68], [-2.85, -3.76, 40.74], [-1.5, -1.44, 39.74], [-4.18, -1.44, 38.66], [-1.51, -1.42, 36.8], [-4.2, -1.46, 35.61], [-2.76, -3.82, 34.95], [-4.19, -6.08, 56.28], [-6.88, -1.44, 55.55], [-5.53, 0.89, 54.45], [-6.87, -1.44, 52.58], [-5.53, 0.89, 51.55], [-4.19, -6.09, 50.55], [-5.53, 0.89, 48.62], [-4.19, -6.08, 47.62], [-6.87, -1.44, 46.61], [-4.19, -6.08, 44.68], [-6.87, -1.44, 43.68], [-5.53, 0.89, 42.68], [-6.87, -1.43, 40.74], [-5.53, 0.89, 39.74], [-4.19, -6.08, 38.71], [-5.5, 0.86, 36.79], [-4.19, -6.04, 35.86], [-6.96, -1.3, 34.82], [-4.19, 3.21, 56.28], [-2.85, 0.89, 55.55], [-5.53, -3.76, 54.45], [-2.84, 0.89, 52.58], [-5.53, -3.76, 51.55], [-4.19, 3.21, 50.55], [-5.53, -3.76, 48.62], [-4.19, 3.21, 47.62], [-2.85, 0.89, 46.61], [-4.19, 3.21, 44.68], [-2.84, 0.89, 43.68], [-5.53, -3.76, 42.68], [-2.85, 0.89, 40.74], [-5.53, -3.76, 39.74], [-4.18, 3.21, 38.73], [-5.5, -3.72, 36.79], [-4.15, 3.22, 35.89], [-2.79, 0.85, 34.82]], "relaxed_positions_A": [[-2.26, -3.34, 7.79], [-6.28, 1.29, 8.1], [-4.24, 2.47, 7.72], [-4.0, -2.34, 10.67], [-6.05, 1.17, 10.61], [-2.07, -3.46, 12.12], [-3.97, -0.04, 12.04], [-2.01, -1.16, 13.53], [-4.03, 2.32, 13.53], [-2.01, -1.16, 16.26], [-2.01, -3.49, 16.26], [-4.03, -2.32, 16.26], [-4.03, 2.32, 16.26], [-4.03, 0.0, 16.26], [-6.04, 1.16, 16.26], [-2.01, -1.16, 18.99], [-4.03, 2.32, 18.99], [-2.01, -3.49, 20.44], [-4.03, 0.0, 20.44], [-4.03, -2.32, 21.88], [-6.04, 1.16, 21.88], [-4.03, -2.32, 24.61], [-2.01, -3.49, 24.61], [-2.01, -1.16, 24.61], [-6.04, 1.16, 24.61], [-4.03, 0.0, 24.61], [-4.03, 2.32, 24.61], [-4.04, -2.28, 27.3], [-6.11, 1.11, 27.38], [-2.03, -3.47, 28.69], [-4.02, 0.01, 28.78], [-2.13, -1.26, 30.37], [-4.05, 2.38, 30.11], [-4.0, 3.23, 32.67], [-3.39, 1.19, 32.99], [-2.3, -3.55, 32.92], [-0.24, 0.14, 7.79], [-4.26, 4.78, 8.1], [-6.25, -1.02, 7.72], [-1.99, 1.14, 10.67], [-4.04, 4.66, 10.61], [-0.05, 0.03, 12.12], [-5.98, -3.52, 12.04], [-4.03, -4.65, 13.53], [-6.04, -1.16, 13.53], [-4.03, -4.65, 16.26], [0.0, 0.0, 16.26], [-2.01, 1.16, 16.26], [-6.04, -1.16, 16.26], [-6.04, -3.49, 16.26], [-4.03, 4.65, 16.26], [-4.03, -4.65, 18.99], [-6.04, -1.16, 18.99], [0.0, 0.0, 20.44], [-6.04, -3.49, 20.44], [-2.01, 1.16, 21.88], [-4.03, 4.65, 21.88], [-2.01, 1.16, 24.61], [0.0, 0.0, 24.61], [-4.03, -4.65, 24.61], [-4.03, 4.65, 24.61], [-6.04, -3.49, 24.61], [-6.04, -1.16, 24.61], [-1.94, 1.12, 27.39], [-4.02, 4.77, 27.37], [-4.03, 6.98, 29.03], [-6.04, -3.47, 28.71], [-4.02, -4.52, 30.27], [-5.91, -1.22, 30.33], [-4.09, -2.42, 32.07], [-5.83, -3.5, 32.65], [-3.71, 5.31, 33.02], [-4.18, -1.46, 56.19], [-2.84, -3.79, 55.46], [-1.5, -1.46, 54.37], [-2.83, -3.79, 52.49], [-1.49, -1.46, 51.47], [-4.18, -1.46, 50.47], [-1.5, -1.46, 48.53], [-4.18, -1.46, 47.53], [-2.84, -3.79, 46.53], [-4.18, -1.46, 44.6], [-2.84, -3.79, 43.6], [-1.5, -1.46, 42.59], [-2.84, -3.79, 40.66], [-1.49, -1.46, 39.66], [-4.17, -1.47, 38.63], [-1.52, -1.43, 36.72], [-4.2, -1.49, 35.43], [-2.74, -3.86, 34.91], [-4.18, -6.11, 56.19], [-6.87, -1.46, 55.46], [-5.52, 0.86, 54.37], [-6.86, -1.46, 52.49], [-5.52, 0.86, 51.47], [-4.18, -6.11, 50.47], [-5.52, 0.86, 48.53], [-4.18, -6.11, 47.53], [-6.86, -1.46, 46.53], [-4.18, -6.11, 44.6], [-6.86, -1.46, 43.6], [-5.52, 0.86, 42.59], [-6.86, -1.46, 40.66], [-5.52, 0.86, 39.66], [-4.17, -6.1, 38.65], [-5.5, 0.81, 36.72], [-4.18, -6.07, 35.77], [-6.98, -1.34, 34.76], [-4.18, 3.19, 56.19], [-2.84, 0.86, 55.46], [-5.52, -3.79, 54.37], [-2.83, 0.86, 52.49], [-5.52, -3.79, 51.47], [-4.18, 3.19, 50.47], [-5.52, -3.79, 48.53], [-4.18, 3.19, 47.53], [-2.84, 0.86, 46.53], [-4.18, 3.19, 44.6], [-2.84, 0.86, 43.6], [-5.52, -3.79, 42.59], [-2.84, 0.86, 40.66], [-5.52, -3.79, 39.66], [-4.17, 3.19, 38.69], [-5.48, -3.75, 36.73], [-4.13, 3.19, 35.83], [-2.77, 0.85, 34.76]], "largest_force_eV_per_A": 0.031}, "notes_on_the_results": {"warnings": ["The slab of YSF carries a field, by which its levels are put 0.22 eV lower at the interface than in its middle. The values are less sure for that.", "YSF's bare levels, and so the dipole, are those of its partly filled plane, and may be far from a real surface's. So may the line-up, where the crystals hardly bond.", "r²SCAN all but closes Mg₂Sn's gap, so its edges are less sure.", "In r²SCAN's narrower gaps the two crystals' bands overlap, so charge that passes between them may make the offsets too small.", "The joined cell has rearranged, moving an atom of Y in YSF by 2.5 Å, and another search could end elsewhere.", "The crystals have begun to react or mix, and the values include that. These atoms have lost at least half of their shortest bonds to their own crystal, and are bonded to the other: 1 Y of YSF (from F to Mg) and 1 F of YSF (from Y to Mg).", "Alone, the slab of YSF has rearranged, moving an atom of Y by 2.5 Å. Its bare levels are that slab's, and the work is measured against it."]}, "run_times": ["structure search with the learned potential PET-MAD and D3 (126 atoms): 492 s on 16 vCPUs (AMD EPYC).", "r²SCAN+rVV10 potentials and edges of a bulk crystal in our DFT code, 2 runs (3 to 12 atoms): 4 to 7 s each on 16 vCPUs (AMD EPYC).", "HSE06 band edges of a bulk crystal in our DFT code, 2 runs (3 to 12 atoms): 6 to 9 s each on 16 vCPUs (AMD EPYC).", "r²SCAN+rVV10 relaxation of a slab in our DFT code, 3 runs (54 to 126 atoms): 30 to 298 s each on 16 vCPUs (AMD EPYC).", "r²SCAN+rVV10 single point of a slab in our DFT code, 3 runs (54 to 126 atoms): 38 to 261 s each on 16 vCPUs (AMD EPYC, Intel Xeon)."]}